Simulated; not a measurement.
{"series": "Adsorption of NH3 on TiN(111), beyond DFT", "what_changes": "how the surface is ended", "about": "These values are gathered from the members' own records, and the series may have further members that aren't given here. A pair of members is compared in the methods that have both. The methods disagree on it if two put it in opposite orders, each by more than any stated margin, and it's otherwise too close to tell if one is within that margin. Signs are counted likewise. A percentage is null where the mean size is within the margin. Agreement between methods doesn't show that they're right.", "quantities": [{"quantity": "adsorption energy, in eV", "methods_and_checks": ["Plane-wave PAW DFT, with one adsorbate in a periodic slab's cell. A learned potential proposed the poses, r²SCAN+rVV10 relaxed the best, and the other functionals took its lowest structure, which they relaxed again on metals and left as it was elsewhere, so another form may be lower in them. Each value is for the lowest structure found in which the adsorbate stays whole, counted from the clean slab and the free adsorbate, and is negative for binding. A member that reacted in every start, or in effect in its lowest structure, is missing. Reactions weren't searched for and no barrier was calculated, so a member with no remark on a lower product may be only metastable too. Members can also differ in their cell, as each one's coverage shows, and unlike surfaces in their slab's thickness and in how fully they're ended. The methods beyond DFT are single points on r²SCAN+rVV10's structures. The RPA takes the whole slab and PBEsol's orbitals, and rSE adds renormalised single excitations. A CCSD(T)-corrected value is RPA+rSE's on the slab, or failing that r²SCAN+rVV10's, plus CCSD(T)'s difference from it on a capped cluster."], "members": [{"member": "TiN(111), with a full layer of NH in the places of the next N", "note": "1.1 per nm²; hydrogen-bonded; in r²SCAN+rVV10 its class is unchecked against measurements; in RPA its class is unchecked against measurements", "RPA": -0.16, "r²SCAN+rVV10": -0.23, "rev-vdW-DF2": -0.2, "vdW-DF2": -0.2}, {"member": "TiN(111), with a full layer of O in the places of the next N", "note": "1.1 per nm²; N bonded to the surface's Ti at 2.21 Å; in r²SCAN+rVV10 its class is unchecked against measurements; its own record has a doubt; in RPA its class is unchecked against measurements", "RPA": -0.58, "r²SCAN+rVV10": -0.7, "rev-vdW-DF2": -0.61, "vdW-DF2": -1.09, "RPBE": -0.47}, {"member": "TiN(111), with a full layer of O in the places of the next N, and H on one O in three", "note": "1.1 per nm²; hydrogen-bonded; in r²SCAN+rVV10 its class is unchecked against measurements; in RPA its class is unchecked against measurements", "RPA": -0.58, "r²SCAN+rVV10": -0.71, "rev-vdW-DF2": -0.69, "vdW-DF2": -0.58}], "agreement": {"margin": 0.05, "all methods": {"on_each_member's_sign": {"agree": 3, "disagree": 0}, "on_each_pair's_order": {"agree": 2, "disagree": 1}}, "r²SCAN+rVV10 against RPA": {"on_each_member's_sign": {"agree": 3, "disagree": 0}, "on_each_pair's_order": {"agree": 2, "disagree": 0, "too_close_to_tell": 1}, "mean_difference": -0.107, "mean_absolute_difference_as_percent_of_the_mean_size": 24.2, "mean_absolute_difference_in_changes_between_members_as_percent_of_their_mean_size": 14.3}, "rev-vdW-DF2 against RPA": {"on_each_member's_sign": {"agree": 3, "disagree": 0}, "on_each_pair's_order": {"agree": 2, "disagree": 0, "too_close_to_tell": 1}, "mean_difference": -0.06, "mean_absolute_difference_as_percent_of_the_mean_size": 13.6, "mean_absolute_difference_in_changes_between_members_as_percent_of_their_mean_size": 19.0}, "vdW-DF2 against RPA": {"on_each_member's_sign": {"agree": 3, "disagree": 0}, "on_each_pair's_order": {"agree": 2, "disagree": 0, "too_close_to_tell": 1}, "mean_difference": -0.183, "mean_absolute_difference_as_percent_of_the_mean_size": 41.7, "mean_absolute_difference_in_changes_between_members_as_percent_of_their_mean_size": 121.4}}}]}